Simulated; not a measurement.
{"material": "P2₁/c As₂Se₃(010) on Fm-3m K₂Pt(110)", "family": "junctions of semiconductors and insulators", "design": {"substrate": "K2Pt", "film": "As2Se3", "fit": 1}, "method": "One abrupt interface between two stoichiometric slabs in vacuum, at 0 K, with the film strained to the substrate. Indices are on the axes of each space group's standard setting. Each crystal was relaxed beforehand in r²SCAN+rVV10 in VASP. The learned potential PET-MAD ranked its faces and endings, and with D3 chose the arrangement, and but for magnetic metals and some other magnets set the film's thinning and inner displacements and each slab's far face, which DFT holds as they are. r²SCAN+rVV10 in our DFT code (PAW, 480 eV, dipole correction) relaxed up to 6 Å on each side of the interface, and the same atoms of each slab alone, for up to three pairs of endings. The values are those of the pair with the highest work of separation less the cost of its two cuts, which is the potential's less what the bare slabs gain in DFT. Band edges are those of the unstrained bulk crystals in HSE06, plus any spin–orbit shift from r²SCAN in VASP, lined up by the atoms' potentials in each slab's middle, and followed to the interface along any field there.", "check_against_measurements": {"summary": "The valence offsets were compared with published measurements on 103 pairs, whatever face was measured, and the conduction offsets on 40, many of them derived from measured gaps. They were 0.91 and 0.93 eV off (root mean square). Half of the valence offsets were within 0.38 eV, but 19 missed by over 1 eV, and the worst by 3.9 eV. Sorted afterwards, those with a face that is said to be made neutral by a partly filled plane, or with a warning of a field, did no better than predicting no change, and those with a gap of over 6 eV were about 1.2 eV off. The work and the dipole are unchecked. About a fifth of the library was added after this comparison: most of its magnets, ordered alloys and semimetals, every crystal of over 24 atoms, and those with Pr, Nd or a noble gas.", "properties": {"valence offset": {"bar": "missed, with a mean error in a change of 0.92 eV, against a bar of 0.35 and 1.76 for predicting no change", "least_change_taken_as_resolved": "0.95 eV"}, "conduction offset": {"bar": "missed, with a mean error in a change of 0.70 eV, against a bar of 0.35 and 1.42 for predicting no change", "least_change_taken_as_resolved": "0.95 eV"}}}, "known_limit": "Our DFT code often warns that a k-mesh, which is shifted off Γ, lacks the crystal's symmetry. For 107 bulk crystals with that warning, the HSE06 gaps were within 0.1 eV of VASP's. Its effect on the slabs is untested.", "warnings": ["Nothing tests how far the two crystals would react in time, or whether this interface could be grown. Other faces, endings or oxygen contents can give very different values."], "caution": "Some of these results are doubtful; see the notes after them.", "substrate": {"formula": "K2Pt", "space_group": "Fm-3m", "lattice_lengths_A": [7.495, 7.495, 7.495], "face": "(110)", "cells_in_the_ending": 1, "outer_planes_before_relaxing": "K₂Pt, K₂Pt at 2.6 Å", "on_the_relaxed_bare_face": "each element's outermost atom lies at a depth of 0.0 Å for K and 0.1 Å for Pt", "hse06_gap_eV": 1.82, "r2scan_rvv10_gap_without_spin_orbit_coupling_eV": 1.55, "spin_orbit_coupling_included": true, "bare_ionisation_energy_eV": 3.7, "bare_electron_affinity_eV": 1.87}, "film": {"formula": "As2Se3", "space_group": "P2_1/c", "lattice_lengths_A": [4.306, 9.982, 12.828], "face": "(010)", "cells_in_the_ending": 1, "outer_planes_before_relaxing": "Se₂, As₂Se at 1.0 Å, As₂Se at 2.2 Å, Se₂ at 3.0 Å", "on_the_relaxed_bare_face": "each element's outermost atom lies at a depth of 0.0 Å for Se and 0.8 Å for As", "note": "The lattice lengths are the unstrained crystal's, and the bare levels the strained film's.", "hse06_gap_eV": 1.96, "r2scan_rvv10_gap_without_spin_orbit_coupling_eV": 1.47, "spin_orbit_coupling_included": true, "bare_ionisation_energy_eV": 5.68, "bare_electron_affinity_eV": 3.72}, "fit": "3 cells of As₂Se₃(010) on 4 of K₂Pt(110), with [100] along [1-1-1], in 158.9 Å² and 258 atoms; the film is strained by +1.2% and +0.2% in the plane and −0.3% along its normal", "values": {"valence_offset_eV": 0.32, "conduction_offset_eV": 0.46, "work_of_separation_J_per_m2": 1.13, "shortest_distance_across_A": 2.3, "interface_dipole_eV": 2.31, "alignment": "staggered (type II), with the lower conduction edge in K₂Pt and the higher valence edge in As₂Se₃"}, "standard_errors": {}, "definitions": {"valence_offset_eV": "The film's valence edge less the substrate's.", "conduction_offset_eV": "The film's conduction edge less the substrate's.", "work_of_separation_J_per_m2": "The energy to part the interface into two relaxed slabs, with the film still strained.", "shortest_distance_across_A": "The shortest distance between an atom of the substrate and one of the film.", "interface_dipole_eV": "How far joining raises the film's levels against the substrate's, from where a common vacuum level puts them."}, "search": ["the learned potential PET-MAD, with D3's dispersion, relaxed 32 placings, and has a work of separation of 0.84 J/m² for this one", "K₂Pt ends, before relaxing and in one cell of its face, in K₂Pt, K₂Pt at 2.6 Å", "As₂Se₃ ends, before relaxing and in one cell of its face, in Se₂, As₂Se at 1.0 Å, As₂Se at 2.2 Å, Se₂ at 3.0 Å"], "other_endings": [], "bonding": "shortest distance across 2.30 Å (As–Pt, the film's atom first); contacts within 1.17 times their covalent radii and 0.7 Å of both atoms' shortest: As–Pt 2.5 per nm² at 2.30–2.42 Å, Se–Pt 1.9 per nm² at 2.42–2.49 Å, Se–K 11.3 per nm² at 3.08–3.72 Å, As–K 2.5 per nm² at 3.15–3.58 Å", "structure": {"cell_A": [[10.6, 7.495, 0.0], [-10.6, 7.495, 0.0], [0.0, 0.0, 60.48]], "symbols": "K K Pt K K Pt K K Pt K K Pt K K Pt K K Pt K K Pt K K Pt K K Pt K K Pt K K Pt K K Pt K K Pt K K Pt K K Pt K K Pt K K Pt K K Pt K K Pt K K Pt K K Pt K K Pt K K Pt K K Pt K K Pt K K Pt K K Pt K K Pt K K Pt K K Pt K K Pt K K Pt K K Pt K K Pt K K Pt K K Pt Se Se As As Se Se As As Se Se Se Se As As Se Se As As Se Se Se Se As As Se Se As As Se Se Se Se As As Se Se As As Se Se Se Se As As Se Se As As Se Se Se Se As As Se Se As As Se Se Se Se As As Se Se As As Se Se Se Se As As Se Se As As Se Se Se Se As As Se Se As As Se Se Se Se As As Se Se As As Se Se Se Se As As Se Se As As Se Se Se Se As As Se Se As As Se Se Se Se As As Se Se As As Se Se Se Se As As Se Se As As Se Se Se Se As As Se Se As As Se Se", "substrate_atoms": 108, "positions_from_the_learned_potential_A": [[-2.65, 9.27, 7.08], [7.95, 5.72, 7.08], [-5.31, 7.49, 7.23], [5.3, 5.61, 9.76], [-5.3, 9.38, 9.76], [-2.66, 11.24, 9.66], [-2.65, 9.37, 12.37], [7.95, 5.62, 12.37], [-5.3, 7.5, 12.37], [5.3, 5.62, 15.02], [-5.3, 9.37, 15.02], [-2.65, 11.24, 15.02], [-2.65, 9.37, 17.67], [7.95, 5.62, 17.67], [-5.3, 7.5, 17.67], [5.3, 5.62, 20.32], [-5.3, 9.37, 20.32], [-2.65, 11.24, 20.32], [-2.65, 9.37, 22.97], [-2.65, 13.12, 22.97], [-5.3, 7.5, 22.97], [5.23, 5.6, 25.51], [-5.31, 9.55, 25.44], [-2.61, 11.18, 25.65], [-2.44, 8.78, 28.48], [-2.56, 13.11, 28.32], [-5.65, 8.4, 28.19], [-7.95, 9.27, 7.08], [2.65, 5.72, 7.08], [-0.01, 14.99, 7.23], [0.0, 5.61, 9.76], [-0.0, 1.88, 9.76], [2.64, 3.75, 9.66], [2.65, 1.87, 12.37], [2.65, 5.62, 12.37], [-0.0, 0.0, 12.37], [-0.0, 5.62, 15.02], [0.0, 1.87, 15.02], [2.65, 3.75, 15.02], [2.65, 1.87, 17.67], [2.65, 5.62, 17.67], [-0.0, 0.0, 17.67], [-0.0, 5.62, 20.32], [0.0, 1.87, 20.32], [2.65, 3.75, 20.32], [2.65, 1.87, 22.97], [2.65, 5.62, 22.97], [-0.0, 0.0, 22.97], [0.08, 5.53, 26.3], [-0.07, 2.01, 25.39], [2.61, 3.7, 25.66], [1.79, 2.34, 28.62], [4.49, 4.27, 28.9], [10.41, 7.56, 28.18], [2.65, 9.27, 7.08], [-7.95, 5.72, 7.08], [-0.01, 7.49, 7.23], [0.0, 13.11, 9.76], [-0.0, 9.38, 9.76], [2.64, 11.24, 9.66], [2.65, 9.37, 12.37], [-7.95, 5.62, 12.37], [0.0, 7.5, 12.37], [-0.0, 13.12, 15.02], [-0.0, 9.37, 15.02], [2.65, 11.24, 15.02], [2.65, 9.37, 17.67], [-7.95, 5.62, 17.67], [-0.0, 7.5, 17.67], [-0.0, 13.12, 20.32], [-0.0, 9.37, 20.32], [2.65, 11.24, 20.32], [2.65, 9.37, 22.97], [2.65, 13.12, 22.97], [-0.0, 7.5, 22.97], [-0.12, 13.06, 25.54], [0.07, 9.5, 25.41], [2.7, 11.36, 25.65], [2.73, 9.78, 28.56], [-7.99, 6.65, 27.23], [0.01, 5.61, 29.58], [7.95, 9.27, 7.08], [-2.65, 5.72, 7.08], [5.29, 7.49, 7.23], [-5.3, 5.61, 9.76], [5.3, 9.38, 9.76], [-2.66, 3.75, 9.66], [7.95, 9.37, 12.37], [-2.65, 5.62, 12.37], [5.3, 7.5, 12.37], [-5.3, 5.62, 15.02], [5.3, 9.37, 15.02], [-2.65, 3.75, 15.02], [7.95, 9.37, 17.67], [-2.65, 5.62, 17.67], [5.3, 7.5, 17.67], [-5.3, 5.62, 20.32], [5.3, 9.37, 20.32], [-2.65, 3.75, 20.32], [7.95, 9.37, 22.97], [-2.65, 5.62, 22.97], [5.3, 7.5, 22.97], [-5.09, 5.8, 25.54], [5.25, 9.42, 25.54], [-2.72, 3.81, 25.57], [7.81, 9.46, 28.08], [-4.83, 5.47, 29.0], [5.39, 7.34, 28.15], [-6.76, 7.93, 53.4], [0.66, 4.9, 53.26], [-7.06, 5.67, 52.56], [-1.57, 5.37, 52.42], [3.87, 3.85, 52.36], [-1.41, 7.6, 51.43], [-6.89, 9.13, 51.33], [1.79, 4.4, 51.21], [-4.65, 8.67, 50.5], [2.07, 6.68, 50.34], [0.88, 1.44, 48.44], [-3.0, 6.94, 48.17], [1.13, 3.72, 47.58], [-0.77, 6.49, 47.36], [-6.23, 8.01, 47.35], [-0.93, 4.26, 46.37], [-6.08, 10.24, 46.34], [-0.63, 9.96, 46.13], [2.29, 3.19, 45.54], [-0.89, 7.69, 45.27], [-6.73, 8.0, 43.46], [0.68, 5.02, 43.19], [-6.99, 5.73, 42.6], [-1.55, 5.47, 42.39], [3.91, 3.95, 42.37], [-1.39, 7.7, 41.39], [-6.85, 9.21, 41.37], [1.84, 4.49, 41.16], [-4.61, 8.76, 40.56], [2.1, 6.76, 40.3], [0.88, 1.44, 38.49], [-3.0, 6.94, 38.21], [1.13, 3.72, 37.62], [-0.77, 6.49, 37.41], [-6.23, 8.01, 37.39], [-0.93, 4.26, 36.41], [-6.08, 10.24, 36.39], [-0.63, 9.96, 36.18], [2.29, 3.19, 35.58], [-0.89, 7.69, 35.31], [-7.18, 7.98, 33.45], [0.49, 4.91, 33.13], [-7.57, 5.7, 32.72], [-1.82, 5.48, 32.55], [3.85, 3.89, 32.21], [-1.61, 7.72, 31.63], [-7.0, 9.14, 31.32], [1.58, 4.43, 31.07], [-4.79, 8.51, 30.58], [2.11, 6.78, 29.85], [0.3, 12.93, 53.4], [-2.87, 2.4, 53.26], [0.0, 10.67, 52.56], [5.5, 10.37, 52.42], [0.34, 1.35, 52.36], [-4.95, 5.1, 51.43], [0.17, 14.12, 51.33], [-1.74, 1.9, 51.21], [-8.18, 6.17, 50.5], [-1.46, 4.18, 50.34], [7.95, 6.44, 48.44], [4.07, 11.94, 48.17], [8.2, 8.71, 47.58], [-4.3, 4.0, 47.36], [0.84, 13.0, 47.35], [6.14, 9.25, 46.37], [-9.61, 7.74, 46.34], [-4.16, 7.47, 46.13], [9.35, 8.19, 45.54], [-4.42, 5.19, 45.27], [0.34, 13.0, 43.46], [-2.85, 2.53, 43.19], [0.07, 10.73, 42.6], [5.51, 10.46, 42.39], [0.38, 1.45, 42.37], [-4.92, 5.2, 41.39], [0.22, 14.2, 41.37], [-1.69, 1.99, 41.16], [-8.15, 6.27, 40.56], [-1.43, 4.26, 40.3], [7.95, 6.44, 38.49], [4.07, 11.94, 38.21], [8.2, 8.71, 37.62], [-4.3, 4.0, 37.41], [0.84, 13.0, 37.39], [6.14, 9.25, 36.41], [-9.61, 7.74, 36.39], [-4.16, 7.47, 36.18], [9.35, 8.19, 35.58], [-4.42, 5.19, 35.31], [0.21, 13.08, 33.28], [-2.87, 2.44, 33.24], [-0.04, 10.85, 32.7], [5.37, 10.37, 32.72], [0.27, 1.46, 31.77], [-5.14, 5.18, 32.0], [0.1, 14.34, 30.4], [-1.95, 1.97, 31.11], [-8.15, 6.11, 30.37], [-1.98, 4.51, 30.23], [-3.23, 10.43, 53.4], [4.2, 7.4, 53.26], [-3.53, 8.17, 52.56], [1.96, 7.87, 52.42], [7.41, 6.35, 52.36], [2.12, 10.1, 51.43], [-3.36, 11.62, 51.33], [5.33, 6.9, 51.21], [-1.12, 11.17, 50.5], [5.6, 9.18, 50.34], [4.42, 3.94, 48.44], [0.53, 9.44, 48.17], [4.67, 6.21, 47.58], [2.77, 8.99, 47.36], [-2.69, 10.5, 47.35], [2.6, 6.76, 46.37], [-2.55, 12.74, 46.34], [2.91, 12.46, 46.13], [5.82, 5.69, 45.54], [2.65, 10.19, 45.27], [-3.19, 10.5, 43.46], [4.21, 7.52, 43.19], [-3.46, 8.23, 42.6], [1.98, 7.96, 42.39], [7.44, 6.45, 42.37], [2.14, 10.2, 41.39], [-3.32, 11.71, 41.37], [5.37, 6.99, 41.16], [-1.08, 11.26, 40.56], [5.64, 9.26, 40.3], [4.42, 3.94, 38.49], [0.53, 9.44, 38.21], [4.67, 6.21, 37.62], [2.77, 8.99, 37.41], [-2.69, 10.5, 37.39], [2.6, 6.76, 36.41], [-2.55, 12.74, 36.39], [2.91, 12.46, 36.18], [5.82, 5.69, 35.58], [2.65, 10.19, 35.31], [-3.32, 10.7, 33.39], [4.06, 7.32, 32.96], [-3.63, 8.38, 32.86], [1.93, 7.86, 32.23], [7.46, 6.53, 31.73], [2.12, 10.25, 31.64], [-3.38, 11.66, 31.19], [5.3, 7.14, 30.56], [-1.14, 11.08, 30.42], [5.44, 9.57, 30.4]], "relaxed_positions_A": [[-2.65, 9.27, 7.08], [7.95, 5.72, 7.08], [-5.31, 7.49, 7.23], [5.3, 5.61, 9.76], [-5.3, 9.38, 9.76], [-2.66, 11.24, 9.66], [-2.65, 9.37, 12.37], [7.95, 5.62, 12.37], [-5.3, 7.5, 12.37], [5.3, 5.62, 15.02], [-5.3, 9.37, 15.02], [-2.65, 11.24, 15.02], [-2.65, 9.37, 17.67], [7.95, 5.62, 17.67], [-5.3, 7.5, 17.67], [5.3, 5.62, 20.32], [-5.3, 9.37, 20.32], [-2.65, 11.24, 20.32], [-2.65, 9.37, 22.97], [-2.65, 13.12, 22.97], [-5.3, 7.5, 22.97], [4.93, 5.74, 25.73], [-5.25, 9.63, 25.33], [-2.66, 11.28, 25.74], [-2.17, 8.87, 28.32], [-2.63, 12.95, 28.58], [-5.43, 8.51, 28.12], [-7.95, 9.27, 7.08], [2.65, 5.72, 7.08], [-0.01, 14.99, 7.23], [0.0, 5.61, 9.76], [-0.0, 1.88, 9.76], [2.64, 3.75, 9.66], [2.65, 1.87, 12.37], [2.65, 5.62, 12.37], [0.0, 0.0, 12.37], [0.0, 5.62, 15.02], [0.0, 1.87, 15.02], [2.65, 3.75, 15.02], [2.65, 1.87, 17.67], [2.65, 5.62, 17.67], [0.0, 0.0, 17.67], [0.0, 5.62, 20.32], [0.0, 1.87, 20.32], [2.65, 3.75, 20.32], [2.65, 1.87, 22.97], [2.65, 5.62, 22.97], [0.0, 0.0, 22.97], [0.03, 5.44, 25.77], [-0.09, 1.89, 25.47], [2.57, 3.45, 25.78], [1.42, 2.41, 28.88], [4.39, 4.26, 29.0], [10.34, 7.33, 28.55], [2.65, 9.27, 7.08], [-7.95, 5.72, 7.08], [-0.01, 7.49, 7.23], [0.0, 13.11, 9.76], [-0.0, 9.38, 9.76], [2.64, 11.24, 9.66], [2.65, 9.37, 12.37], [-7.95, 5.62, 12.37], [0.0, 7.5, 12.37], [0.0, 13.12, 15.02], [0.0, 9.37, 15.02], [2.65, 11.24, 15.02], [2.65, 9.37, 17.67], [-7.95, 5.62, 17.67], [0.0, 7.5, 17.67], [0.0, 13.12, 20.32], [0.0, 9.37, 20.32], [2.65, 11.24, 20.32], [2.65, 9.37, 22.97], [2.65, 13.12, 22.97], [0.0, 7.5, 22.97], [-0.17, 13.12, 25.65], [0.16, 9.49, 25.49], [2.64, 11.58, 25.6], [2.24, 10.57, 28.62], [-7.95, 6.97, 27.22], [1.65, 6.71, 30.14], [7.95, 9.27, 7.08], [-2.65, 5.72, 7.08], [5.29, 7.49, 7.23], [-5.3, 5.61, 9.76], [5.3, 9.38, 9.76], [-2.66, 3.75, 9.66], [7.95, 9.37, 12.37], [-2.65, 5.62, 12.37], [5.3, 7.5, 12.37], [-5.3, 5.62, 15.02], [5.3, 9.37, 15.02], [-2.65, 3.75, 15.02], [7.95, 9.37, 17.67], [-2.65, 5.62, 17.67], [5.3, 7.5, 17.67], [-5.3, 5.62, 20.32], [5.3, 9.37, 20.32], [-2.65, 3.75, 20.32], [7.95, 9.37, 22.97], [-2.65, 5.62, 22.97], [5.3, 7.5, 22.97], [-5.18, 5.75, 25.53], [4.94, 9.44, 25.81], [-2.79, 3.74, 25.61], [7.88, 9.32, 28.0], [-4.01, 5.59, 28.87], [3.53, 7.45, 28.27], [-6.84, 7.66, 53.28], [0.59, 4.63, 53.14], [-7.14, 5.4, 52.44], [-1.64, 5.1, 52.3], [3.8, 3.58, 52.24], [-1.49, 7.33, 51.31], [-6.97, 8.85, 51.21], [1.72, 4.13, 51.09], [-4.72, 8.39, 50.39], [2.0, 6.4, 50.22], [0.81, 1.17, 48.32], [-3.07, 6.67, 48.05], [1.06, 3.44, 47.46], [-0.84, 6.22, 47.25], [-6.3, 7.73, 47.23], [-1.0, 3.98, 46.25], [-6.15, 9.97, 46.22], [-0.7, 9.69, 46.02], [2.22, 2.92, 45.42], [-0.96, 7.42, 45.15], [-6.8, 7.73, 43.35], [0.61, 4.75, 43.07], [-7.07, 5.46, 42.48], [-1.63, 5.19, 42.27], [3.84, 3.68, 42.25], [-1.46, 7.43, 41.27], [-6.92, 8.93, 41.25], [1.77, 4.22, 41.04], [-4.69, 8.49, 40.44], [2.03, 6.49, 40.18], [0.81, 1.17, 38.37], [-3.07, 6.67, 38.09], [1.06, 3.44, 37.5], [-0.84, 6.22, 37.29], [-6.3, 7.73, 37.27], [-1.0, 3.98, 36.29], [-6.15, 9.97, 36.27], [-0.7, 9.69, 36.06], [2.22, 2.92, 35.46], [-0.96, 7.42, 35.19], [-7.09, 7.9, 33.37], [0.5, 4.65, 33.23], [-7.33, 5.6, 32.55], [-1.65, 5.23, 32.31], [3.89, 3.86, 32.21], [-1.42, 7.48, 31.38], [-6.97, 9.1, 31.29], [1.7, 4.6, 31.16], [-4.74, 8.51, 30.44], [1.09, 7.51, 27.85], [0.23, 12.66, 53.28], [-2.94, 2.13, 53.14], [-0.07, 10.39, 52.44], [5.42, 10.1, 52.3], [0.27, 1.08, 52.24], [-5.02, 4.83, 51.31], [0.1, 13.85, 51.21], [-1.81, 1.63, 51.09], [-8.26, 5.89, 50.39], [-1.54, 3.91, 50.22], [7.88, 6.17, 48.32], [3.99, 11.66, 48.05], [8.13, 8.44, 47.46], [-4.37, 3.72, 47.25], [0.77, 12.73, 47.23], [6.06, 8.98, 46.25], [-9.69, 7.47, 46.22], [-4.23, 7.19, 46.02], [9.28, 7.92, 45.42], [-4.49, 4.92, 45.15], [0.27, 12.73, 43.35], [-2.93, 2.25, 43.07], [0.0, 10.46, 42.48], [5.44, 10.19, 42.27], [0.3, 1.18, 42.25], [-5.0, 4.93, 41.27], [0.14, 13.93, 41.25], [-1.77, 1.72, 41.04], [-8.22, 5.99, 40.44], [-1.5, 3.99, 40.18], [7.88, 6.17, 38.37], [3.99, 11.66, 38.09], [8.13, 8.44, 37.5], [-4.37, 3.72, 37.29], [0.77, 12.73, 37.27], [6.06, 8.98, 36.29], [-9.69, 7.47, 36.27], [-4.23, 7.19, 36.06], [9.28, 7.92, 35.46], [-4.49, 4.92, 35.19], [0.42, 12.78, 33.28], [-2.94, 2.33, 33.07], [0.12, 10.51, 32.66], [5.42, 10.35, 32.24], [0.24, 1.19, 31.99], [-4.96, 5.25, 31.8], [0.02, 14.0, 30.81], [-1.87, 1.78, 31.03], [-8.15, 6.07, 30.32], [-1.4, 4.1, 30.14], [-3.3, 10.16, 53.28], [4.12, 7.13, 53.14], [-3.6, 7.9, 52.44], [1.89, 7.6, 52.3], [7.33, 6.08, 52.24], [2.05, 9.83, 51.31], [-3.43, 11.35, 51.21], [5.25, 6.63, 51.09], [-1.19, 10.89, 50.39], [5.53, 8.9, 50.22], [4.34, 3.67, 48.32], [0.46, 9.16, 48.05], [4.59, 5.94, 47.46], [2.69, 8.72, 47.25], [-2.77, 10.23, 47.23], [2.53, 6.48, 46.25], [-2.62, 12.46, 46.22], [2.83, 12.19, 46.02], [5.75, 5.42, 45.42], [2.57, 9.92, 45.15], [-3.26, 10.23, 43.35], [4.14, 7.25, 43.07], [-3.53, 7.96, 42.48], [1.91, 7.69, 42.27], [7.37, 6.17, 42.25], [2.07, 9.93, 41.27], [-3.39, 11.43, 41.25], [5.3, 6.72, 41.04], [-1.15, 10.99, 40.44], [5.56, 8.99, 40.18], [4.34, 3.67, 38.37], [0.46, 9.16, 38.09], [4.59, 5.94, 37.5], [2.69, 8.72, 37.29], [-2.77, 10.23, 37.27], [2.53, 6.48, 36.29], [-2.62, 12.46, 36.27], [2.83, 12.19, 36.06], [5.75, 5.42, 35.46], [2.57, 9.92, 35.19], [-3.11, 10.33, 33.47], [4.75, 7.23, 31.92], [-3.46, 8.1, 32.72], [2.37, 7.55, 32.26], [7.82, 6.24, 32.21], [2.24, 9.92, 31.63], [-3.21, 11.64, 31.43], [5.44, 7.61, 29.54], [-0.94, 10.88, 30.47], [5.41, 10.08, 29.82]], "largest_force_eV_per_A": 0.06}, "notes_on_the_results": {"warnings": ["The joined cell has rearranged, moving an atom of Pt in K₂Pt by 2.6 Å and an atom of Se in As₂Se₃ by 2.8 Å, and another search could end elsewhere.", "The crystals have begun to react or mix, and the values include that. These atoms have lost at least half of their shortest bonds to their own crystal, and are bonded to the other: 1 Pt of K₂Pt (from K to As) and 1 Se of As₂Se₃ (from As to Pt)."]}, "run_times": ["structure search with the learned potential PET-MAD and D3 (258 atoms): 519 s on 16 vCPUs (AMD EPYC).", "r²SCAN+rVV10 potentials and edges of a bulk crystal in our DFT code, 2 runs (3 to 20 atoms): 7 s each on 16 vCPUs (AMD EPYC).", "HSE06 band edges of a bulk crystal in our DFT code, 2 runs (3 to 20 atoms): 7 to 35 s each on 16 vCPUs (AMD EPYC).", "r²SCAN+rVV10 relaxation of a slab in our DFT code (258 atoms): 2,532 s on 60 vCPUs (AMD EPYC).", "r²SCAN+rVV10 single point of a slab in our DFT code (258 atoms): 628 s on 60 vCPUs (AMD EPYC).", "r²SCAN+rVV10 relaxation of a slab in our DFT code, 2 runs (108 to 150 atoms): 213 to 277 s each on 16 vCPUs (AMD EPYC).", "r²SCAN+rVV10 single point of a slab in our DFT code, 2 runs (108 to 150 atoms): 78 to 322 s each on 16 vCPUs (AMD EPYC, Intel Xeon).", "r²SCAN+rVV10 relaxation of a slab in our DFT code, with no result as it stopped with an error, 2 runs: 411 to 773 s each on 16 vCPUs (AMD EPYC).", "r²SCAN+rVV10 single point of a slab in our DFT code, with no result as it stopped with an error, 2 runs: 988 to 1,373 s each on 16 vCPUs (Intel Xeon)."]}